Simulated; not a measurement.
{"material": "amorphous Ge₂₀As₇Se₇₃", "family": "chalcogenide glasses", "design": {"Ge": 20, "As": 7, "Sb": 0, "Si": 0, "Ga": 0, "chalcogens": {"Se": 100}}, "nominal_atomic_percent": {"Ge": 20, "As": 7, "Se": 73.0}, "method": "One small cell of this glass, which a learned potential quenched from the melt. r²SCAN-D3 in the DFT code relaxed the atoms without spin, in a cell whose volume the potential had set, and HSE06 was run on the result. A gap lies between a cell's highest filled and lowest empty levels at Γ. The gap without tail states leaves about four orbitals per hundred atoms out of each band. The formation energy is from the elements' crystals, with no correction. The quench is many orders of magnitude faster than any real melt's, and the glass has no hydrogen or pores, so a deposited film may be denser or lighter. This composition may crystallise or unmix when it is really melted. In tests r²SCAN-D3 lowered the potential's resting cells by 20 to 75 meV/atom, so the potential's structures are approximate.", "check_against_measurements": "None of these values has been checked against measurements.", "atoms_in_the_cell": {"As": 6, "Ge": 16, "Se": 59}, "shows_crystalline_order": false, "formation_energy_ev_per_atom": -0.098, "r2scan_gap_ev": 0.993, "r2scan_gap_without_tail_states_ev": 1.761, "hse06_gap_ev": 1.461, "hse06_gap_without_tail_states_ev": 2.366, "relaxation": {"converged": true, "steps": 15, "energy_change_ev": -1.878, "largest_force_left_ev_per_angstrom": 0.033}, "structure_from_the_learned_potential": {"cubic_cell_side_angstrom": 13.802, "positions_angstrom": {"As": [[0.68, 11.403, 13.334], [3.578, 13.246, 8.558], [8.369, 11.104, 6.871], [8.341, 5.298, 7.88], [10.259, 6.858, 7.584], [11.299, 4.195, 6.045]], "Ge": [[6.342, 2.131, 13.576], [11.369, 12.886, 9.895], [7.238, 8.475, 8.647], [10.447, 10.88, 3.325], [10.162, 5.423, 13.164], [13.741, 4.383, 13.154], [1.283, 8.871, 5.119], [2.857, 11.204, 6.29], [10.357, 7.74, 2.014], [0.541, 13.139, 10.324], [0.388, 10.795, 2.859], [5.084, 3.131, 2.81], [4.814, 6.642, 10.654], [2.616, 5.413, 8.387], [8.626, 12.863, 8.595], [0.01, 2.894, 2.424]], "Se": [[9.363, 5.639, 1.583], [7.159, 2.056, 3.276], [3.629, 9.188, 5.353], [1.095, 9.084, 12.72], [1.191, 4.274, 9.93], [10.965, 7.499, 12.317], [8.92, 9.633, 2.011], [6.969, 0.557, 1.47], [0.274, 7.534, 6.795], [0.555, 8.419, 2.918], [11.558, 3.592, 8.375], [3.544, 9.156, 12.739], [0.702, 5.946, 11.52], [9.517, 12.965, 4.068], [5.469, 4.384, 10.157], [11.558, 2.347, 3.052], [8.167, 4.874, 11.94], [13.069, 11.327, 9.434], [3.324, 1.51, 2.963], [0.094, 5.129, 1.6], [6.1, 7.661, 2.583], [0.376, 1.23, 0.743], [3.973, 13.245, 6.147], [9.6, 8.74, 8.903], [6.146, 13.295, 11.172], [11.565, 3.543, 12.703], [2.101, 11.634, 1.49], [10.579, 0.256, 7.981], [6.759, 6.864, 6.974], [8.874, 4.084, 5.859], [4.745, 1.117, 12.105], [1.486, 0.651, 8.586], [12.54, 0.543, 11.33], [8.325, 2.567, 12.307], [6.713, 8.034, 10.883], [12.213, 11.822, 2.047], [4.1, 6.506, 2.997], [5.305, 9.868, 2.163], [2.234, 12.477, 11.835], [7.466, 12.334, 5.008], [11.053, 7.357, 4.254], [5.828, 10.204, 13.783], [6.278, 10.515, 7.892], [3.276, 7.559, 9.124], [11.452, 5.731, 9.354], [12.137, 8.159, 0.462], [5.277, 4.059, 0.631], [1.507, 2.566, 12.994], [0.588, 11.273, 5.352], [6.786, 0.488, 9.112], [1.686, 2.744, 4.131], [11.824, 1.948, 5.343], [2.751, 10.957, 8.621], [3.998, 6.841, 12.906], [9.366, 11.919, 10.659], [11.163, 9.532, 5.164], [1.522, 5.606, 6.271], [4.873, 4.834, 4.449], [4.462, 3.957, 8.066]]}}, "structure_relaxed_by_dft": {"cubic_cell_side_angstrom": 13.802, "positions_angstrom": {"As": [[0.453, 11.365, 13.047], [3.322, 13.211, 8.568], [8.26, 11.161, 7.14], [8.452, 5.198, 7.817], [10.25, 6.937, 7.574], [11.364, 4.022, 6.104]], "Ge": [[6.591, 2.01, 13.585], [11.149, 13.246, 9.813], [7.257, 8.323, 8.748], [10.462, 10.832, 3.335], [10.11, 5.438, 13.076], [0.163, 4.505, 13.195], [1.215, 8.73, 4.994], [2.863, 11.036, 6.317], [10.254, 7.701, 1.901], [0.338, 13.451, 10.175], [0.493, 10.856, 2.717], [5.369, 3.081, 2.795], [4.664, 6.598, 10.938], [2.577, 5.374, 8.471], [8.351, 13.094, 8.678], [0.485, 2.9, 2.364]], "Se": [[8.894, 5.892, 1.284], [7.433, 1.978, 3.267], [3.567, 8.999, 5.356], [0.868, 9.282, 12.332], [0.961, 4.326, 9.892], [10.866, 7.561, 12.318], [9.044, 9.767, 1.808], [6.874, 0.435, 1.581], [0.119, 7.276, 6.534], [0.63, 8.469, 2.714], [11.223, 3.598, 8.485], [3.829, 9.323, 12.992], [0.562, 6.072, 11.462], [9.547, 12.786, 4.343], [4.768, 4.204, 10.728], [11.958, 2.787, 2.995], [8.456, 4.499, 11.602], [12.818, 11.653, 9.328], [3.676, 1.344, 2.78], [1.093, 5.041, 1.531], [6.336, 7.981, 3.186], [0.457, 1.338, 0.567], [4.008, 13.057, 6.19], [9.584, 8.642, 9.137], [5.842, 13.176, 11.119], [11.718, 3.716, 13.504], [2.013, 11.868, 1.31], [10.228, 0.558, 7.912], [6.894, 6.866, 6.946], [8.94, 4.171, 5.681], [4.784, 1.004, 12.369], [1.346, 0.792, 8.351], [12.404, 0.959, 11.117], [8.602, 2.264, 12.308], [6.775, 7.674, 10.959], [12.269, 11.954, 2.226], [4.374, 6.574, 3.006], [5.343, 9.911, 2.397], [2.023, 12.779, 11.658], [7.417, 12.214, 5.138], [10.556, 7.242, 4.191], [5.922, 9.991, 0.119], [6.221, 10.389, 8.149], [3.263, 7.497, 9.238], [11.908, 5.821, 8.936], [12.163, 7.868, 0.466], [5.682, 4.038, 0.612], [1.375, 2.548, 12.576], [0.589, 11.107, 5.238], [6.383, 0.557, 9.112], [1.951, 2.176, 4.127], [11.948, 1.896, 5.181], [2.419, 10.931, 8.612], [3.872, 6.989, 13.14], [9.204, 12.299, 10.762], [11.249, 9.341, 5.022], [1.636, 5.501, 6.26], [4.929, 4.796, 4.397], [4.493, 3.963, 8.409]]}}, "run_times": ["a learned potential's quench at 0.5 K/ps in LAMMPS, 4 melts to a run, 4 runs (400 atoms): 6,047 to 6,236 s each on 4 vCPUs (AMD EPYC).", "a learned potential's quench of 6 small cells in LAMMPS (81 atoms): 169 s on 4 vCPUs (AMD EPYC).", "r²SCAN-D3 relaxation, 6 runs (77 to 81 atoms): 251 to 794 s each on 16 vCPUs (Intel Xeon).", "r²SCAN-D3 single point, 6 runs (77 to 81 atoms): 13 to 31 s each on 16 vCPUs (Intel Xeon).", "HSE06 single point, 6 runs (77 to 81 atoms): 60 to 91 s each on 16 vCPUs (Intel Xeon)."]}